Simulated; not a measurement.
{"series": "Pairs of F on a site of N with a defect on a site of Ga in wurtzite GaN, at the charge +3", "what_changes": "the partner", "about": "These values are gathered from the members' own records, and the series may have further members that aren't given here. A pair of members is compared in the methods that have both. The methods disagree on it if two put it in opposite orders, each by more than any stated margin, and it's otherwise too close to tell if one is within that margin. Signs are counted likewise. A percentage is null where the mean size is within the margin. Agreement between methods doesn't show that they're right.", "quantities": [{"quantity": "the relaxation volume with the Fermi level tied to the conduction band's edge, in Å³", "methods_and_checks": ["Plane-wave PAW DFT, from supercells' stresses, with each method on its own lattice. Against measurements, and as a share of their mean size, HSE06 missed the volumes of 12 dopants in Si, Ge, GaAs and diamond by 20% on average, the pressure shifts of 16 levels in Si, Ge, GaAs and InP by 19%, and the traceless dipoles of 6 defects in Si and diamond by 26%, with every clear sign right. Most of those levels' shifts are largely the band's own. No other host was checked, and so no oxide or nitride."], "members": [{"member": "Ge on a site of Ga", "note": "In the search this pair lay above its separated parts at every Fermi level, so it isn't bound, and would last only while they can't move.", "HSE06": 27.2, "DD-r²SCAN": 26.3, "r²SCAN": 26.3}, {"member": "Sn on a site of Ga", "note": "In the search this pair lay above its separated parts at every Fermi level, so it isn't bound, and would last only while they can't move.", "HSE06": 33.3, "DD-r²SCAN": 32.4, "r²SCAN": 32.6}], "agreement": {"margin": 0.7, "all methods": {"on_each_member's_sign": {"agree": 2, "disagree": 0}, "on_each_pair's_order": {"agree": 1, "disagree": 0}}, "DD-r²SCAN against HSE06": {"on_each_member's_sign": {"agree": 2, "disagree": 0}, "on_each_pair's_order": {"agree": 1, "disagree": 0}, "mean_difference": -0.9, "mean_absolute_difference_as_percent_of_the_mean_size": 3.0, "mean_absolute_difference_in_changes_between_members_as_percent_of_their_mean_size": 0.0}, "r²SCAN against HSE06": {"on_each_member's_sign": {"agree": 2, "disagree": 0}, "on_each_pair's_order": {"agree": 1, "disagree": 0}, "mean_difference": -0.8, "mean_absolute_difference_as_percent_of_the_mean_size": 2.6, "mean_absolute_difference_in_changes_between_members_as_percent_of_their_mean_size": 3.3}}}]}